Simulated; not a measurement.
{"series": "On bare MgO(100), one Mg atom takes 2 Cl and then one N₂H₄ after another", "what_changes": "their number", "about": "These values are gathered from the members' own records, and the series may have further members that aren't given here. A pair of members is compared in the methods that have both. The methods disagree on it if two put it in opposite orders, each by more than any stated margin, and it's otherwise too close to tell if one is within that margin. Signs are counted likewise. A percentage is null where the mean size is within the margin. Agreement between methods doesn't show that they're right.", "quantities": [{"quantity": "the energy to take up the last ligand, in eV", "methods_and_checks": ["A model of a step in thermal atomic layer etching. Materials and reagents are varied systematically, so this pair needn't be a known or workable etch. Each value is the energy of its equation's right side less the left, so a large positive one is a very unfavourable step. What isn't in square brackets is a gas. Each gas is the one written molecule, though some would condense or form dimers, as those of Al and Ga do strongly. Plane-wave PAW DFT, with no zero-point terms. Learned potentials proposed the structures, r²SCAN+rVV10 converged them, and any other method is a single point on those. RPBE has no dispersion term, so can put a state that dispersion binds, as it does a large adsorbed molecule, far too high. This sort of step hasn't been checked against measurements on surfaces. With two or more ligands on the atom, one search alone can miss a far lower form. "], "members": [{"member": "1", "note": "[Mg with 2 Cl, 2 H] + N₂H₄ → [Mg with 2 Cl and 1 N₂H₄, 2 H]. With 2 Cl and 1 N₂H₄, the Mg atom has moved 2.4 Å from its site, and is already partly removed. By a learned potential, the surface with 2 Cl and 1 N₂H₄ on its Mg atom and 2 H on its O atoms is metastable by about 0.7 eV.", "r²SCAN+rVV10": -1.16, "HSE06-D3(BJ)": -1.02, "rev-vdW-DF2": -1.03, "RPBE": -0.42, "ωB97M-V": -1.14}, {"member": "2", "note": "[Mg with 2 Cl and 1 N₂H₄, 2 H] + N₂H₄ → [Mg with 2 Cl and 2 N₂H₄, 2 H]. With 2 Cl and 1 N₂H₄, the Mg atom has moved 2.4 Å from its site, and is already partly removed. With 2 Cl and 2 N₂H₄, the Mg atom has moved 2.6 Å from its site, and is already partly removed. By a learned potential, the surface with 2 Cl and 2 N₂H₄ on its Mg atom and 2 H on its O atoms is metastable by about 1.0 eV.", "r²SCAN+rVV10": -1.21, "HSE06-D3(BJ)": -1.17, "rev-vdW-DF2": -1.06, "RPBE": -0.37, "ωB97M-V": -1.2}], "agreement": {"margin": 0.03, "all methods but RPBE": {"on_each_member's_sign": {"agree": 2, "disagree": 0}, "on_each_pair's_order": {"agree": 0, "disagree": 0, "too_close_to_tell": 1}}, "all methods": {"on_each_member's_sign": {"agree": 2, "disagree": 0}, "on_each_pair's_order": {"agree": 0, "disagree": 1}}, "HSE06-D3(BJ) against r²SCAN+rVV10": {"on_each_member's_sign": {"agree": 2, "disagree": 0}, "on_each_pair's_order": {"agree": 1, "disagree": 0}, "mean_difference": 0.09, "mean_absolute_difference_as_percent_of_the_mean_size": 7.6, "mean_absolute_difference_in_changes_between_members_as_percent_of_their_mean_size": 200.0}, "rev-vdW-DF2 against r²SCAN+rVV10": {"on_each_member's_sign": {"agree": 2, "disagree": 0}, "on_each_pair's_order": {"agree": 0, "disagree": 0, "too_close_to_tell": 1}, "mean_difference": 0.14, "mean_absolute_difference_as_percent_of_the_mean_size": 11.8, "mean_absolute_difference_in_changes_between_members_as_percent_of_their_mean_size": 40.0}, "ωB97M-V against r²SCAN+rVV10": {"on_each_member's_sign": {"agree": 2, "disagree": 0}, "on_each_pair's_order": {"agree": 1, "disagree": 0}, "mean_difference": 0.015, "mean_absolute_difference_as_percent_of_the_mean_size": 1.3, "mean_absolute_difference_in_changes_between_members_as_percent_of_their_mean_size": 20.0}, "RPBE against r²SCAN+rVV10": {"on_each_member's_sign": {"agree": 2, "disagree": 0}, "on_each_pair's_order": {"agree": 0, "disagree": 1}, "mean_difference": 0.79, "mean_absolute_difference_as_percent_of_the_mean_size": 66.7, "mean_absolute_difference_in_changes_between_members_as_percent_of_their_mean_size": 200.0}}}, {"quantity": "the energy for the atom to leave with its ligands, in eV", "methods_and_checks": ["A model of a step in thermal atomic layer etching. Materials and reagents are varied systematically, so this pair needn't be a known or workable etch. Each value is the energy of its equation's right side less the left, so a large positive one is a very unfavourable step. What isn't in square brackets is a gas. Each gas is the one written molecule, though some would condense or form dimers, as those of Al and Ga do strongly. Plane-wave PAW DFT, with no zero-point terms. Learned potentials proposed the structures, r²SCAN+rVV10 converged them, and any other method is a single point on those. RPBE has no dispersion term, so can put a state that dispersion binds, as it does a large adsorbed molecule, far too high. This sort of step hasn't been checked against measurements on surfaces. With two or more ligands on the atom, one search alone can miss a far lower form. "], "members": [{"member": "1", "note": "[Mg with 2 Cl and 1 N₂H₄, 2 H] → [vacancy, 2 H] + MgCl₂(N₂H₄). With 2 Cl and 1 N₂H₄, the Mg atom has moved 2.4 Å from its site, and is already partly removed. By a learned potential, the surface with 2 Cl and 1 N₂H₄ on its Mg atom and 2 H on its O atoms is metastable by about 0.7 eV.", "r²SCAN+rVV10": 3.2, "HSE06-D3(BJ)": 3.5, "rev-vdW-DF2": 2.78, "RPBE": 1.51, "ωB97M-V": 3.14}, {"member": "2", "note": "[Mg with 2 Cl and 2 N₂H₄, 2 H] → [vacancy, 2 H] + MgCl₂(N₂H₄)₂. With 2 Cl and 2 N₂H₄, the Mg atom has moved 2.6 Å from its site, and is already partly removed. By a learned potential, the surface with 2 Cl and 2 N₂H₄ on its Mg atom and 2 H on its O atoms is metastable by about 1.0 eV.", "r²SCAN+rVV10": 3.03, "HSE06-D3(BJ)": 3.37, "rev-vdW-DF2": 2.59, "RPBE": 0.98, "ωB97M-V": 3.01}], "agreement": {"margin": 0.03, "all methods but RPBE": {"on_each_member's_sign": {"agree": 2, "disagree": 0}, "on_each_pair's_order": {"agree": 1, "disagree": 0}}, "all methods": {"on_each_member's_sign": {"agree": 2, "disagree": 0}, "on_each_pair's_order": {"agree": 1, "disagree": 0}}, "HSE06-D3(BJ) against r²SCAN+rVV10": {"on_each_member's_sign": {"agree": 2, "disagree": 0}, "on_each_pair's_order": {"agree": 1, "disagree": 0}, "mean_difference": 0.32, "mean_absolute_difference_as_percent_of_the_mean_size": 10.3, "mean_absolute_difference_in_changes_between_members_as_percent_of_their_mean_size": 23.5}, "rev-vdW-DF2 against r²SCAN+rVV10": {"on_each_member's_sign": {"agree": 2, "disagree": 0}, "on_each_pair's_order": {"agree": 1, "disagree": 0}, "mean_difference": -0.43, "mean_absolute_difference_as_percent_of_the_mean_size": 13.8, "mean_absolute_difference_in_changes_between_members_as_percent_of_their_mean_size": 11.8}, "ωB97M-V against r²SCAN+rVV10": {"on_each_member's_sign": {"agree": 2, "disagree": 0}, "on_each_pair's_order": {"agree": 1, "disagree": 0}, "mean_difference": -0.04, "mean_absolute_difference_as_percent_of_the_mean_size": 1.3, "mean_absolute_difference_in_changes_between_members_as_percent_of_their_mean_size": 23.5}, "RPBE against r²SCAN+rVV10": {"on_each_member's_sign": {"agree": 2, "disagree": 0}, "on_each_pair's_order": {"agree": 1, "disagree": 0}, "mean_difference": -1.87, "mean_absolute_difference_as_percent_of_the_mean_size": 60.0, "mean_absolute_difference_in_changes_between_members_as_percent_of_their_mean_size": 211.8}}}, {"quantity": "the energy of the whole removal from this site, in eV", "methods_and_checks": ["A model of a step in thermal atomic layer etching. Materials and reagents are varied systematically, so this pair needn't be a known or workable etch. Each value is the energy of its equation's right side less the left, so a large positive one is a very unfavourable step. What isn't in square brackets is a gas. Each gas is the one written molecule, though some would condense or form dimers, as those of Al and Ga do strongly. Plane-wave PAW DFT, with no zero-point terms. Learned potentials proposed the structures, r²SCAN+rVV10 converged them, and any other method is a single point on those. RPBE has no dispersion term, so can put a state that dispersion binds, as it does a large adsorbed molecule, far too high. This sort of step hasn't been checked against measurements on surfaces. With two or more ligands on the atom, one search alone can miss a far lower form. "], "members": [{"member": "1", "note": "[surface] + 2 HCl + N₂H₄ → [vacancy, 2 H] + MgCl₂(N₂H₄).", "r²SCAN+rVV10": -0.34, "HSE06-D3(BJ)": -0.08, "rev-vdW-DF2": -0.23, "RPBE": -0.26, "ωB97M-V": -0.26}, {"member": "2", "note": "[surface] + 2 HCl + 2 N₂H₄ → [vacancy, 2 H] + MgCl₂(N₂H₄)₂.", "r²SCAN+rVV10": -1.72, "HSE06-D3(BJ)": -1.38, "rev-vdW-DF2": -1.49, "RPBE": -1.16, "ωB97M-V": -1.59}], "agreement": {"margin": 0.03, "all methods but RPBE": {"on_each_member's_sign": {"agree": 2, "disagree": 0}, "on_each_pair's_order": {"agree": 1, "disagree": 0}}, "all methods": {"on_each_member's_sign": {"agree": 2, "disagree": 0}, "on_each_pair's_order": {"agree": 1, "disagree": 0}}, "HSE06-D3(BJ) against r²SCAN+rVV10": {"on_each_member's_sign": {"agree": 2, "disagree": 0}, "on_each_pair's_order": {"agree": 1, "disagree": 0}, "mean_difference": 0.3, "mean_absolute_difference_as_percent_of_the_mean_size": 29.1, "mean_absolute_difference_in_changes_between_members_as_percent_of_their_mean_size": 5.8}, "rev-vdW-DF2 against r²SCAN+rVV10": {"on_each_member's_sign": {"agree": 2, "disagree": 0}, "on_each_pair's_order": {"agree": 1, "disagree": 0}, "mean_difference": 0.17, "mean_absolute_difference_as_percent_of_the_mean_size": 16.5, "mean_absolute_difference_in_changes_between_members_as_percent_of_their_mean_size": 8.7}, "ωB97M-V against r²SCAN+rVV10": {"on_each_member's_sign": {"agree": 2, "disagree": 0}, "on_each_pair's_order": {"agree": 1, "disagree": 0}, "mean_difference": 0.105, "mean_absolute_difference_as_percent_of_the_mean_size": 10.2, "mean_absolute_difference_in_changes_between_members_as_percent_of_their_mean_size": 3.6}, "RPBE against r²SCAN+rVV10": {"on_each_member's_sign": {"agree": 2, "disagree": 0}, "on_each_pair's_order": {"agree": 1, "disagree": 0}, "mean_difference": 0.32, "mean_absolute_difference_as_percent_of_the_mean_size": 31.1, "mean_absolute_difference_in_changes_between_members_as_percent_of_their_mean_size": 34.8}}}, {"quantity": "the energy of the whole removal from the bulk crystal, in eV", "methods_and_checks": ["A model of a step in thermal atomic layer etching. Materials and reagents are varied systematically, so this pair needn't be a known or workable etch. Each value is the energy of its equation's right side less the left, so a large positive one is a very unfavourable step. What isn't in square brackets is a gas. Each gas is the one written molecule, though some would condense or form dimers, as those of Al and Ga do strongly. Plane-wave PAW DFT, with no zero-point terms. Learned potentials proposed the structures, r²SCAN+rVV10 converged them, and any other method is a single point on those. RPBE has no dispersion term, so can put a state that dispersion binds, as it does a large adsorbed molecule, far too high. This sort of step hasn't been checked against measurements on surfaces. With two or more ligands on the atom, one search alone can miss a far lower form. "], "members": [{"member": "1", "note": "[Mg's share of the crystal] + 2 HCl + N₂H₄ → MgCl₂(N₂H₄) + H₂O.", "r²SCAN+rVV10": 0.11, "HSE06-D3(BJ)": 0.29, "rev-vdW-DF2": 0.03, "RPBE": -0.48, "ωB97M-V": 0.13}, {"member": "2", "note": "[Mg's share of the crystal] + 2 HCl + 2 N₂H₄ → MgCl₂(N₂H₄)₂ + H₂O.", "r²SCAN+rVV10": -1.27, "HSE06-D3(BJ)": -1.02, "rev-vdW-DF2": -1.22, "RPBE": -1.38, "ωB97M-V": -1.2}], "agreement": {"margin": 0.03, "all methods but RPBE": {"on_each_member's_sign": {"agree": 1, "disagree": 0, "too_close_to_tell": 1}, "on_each_pair's_order": {"agree": 1, "disagree": 0}}, "all methods": {"on_each_member's_sign": {"agree": 1, "disagree": 1}, "on_each_pair's_order": {"agree": 1, "disagree": 0}}, "HSE06-D3(BJ) against r²SCAN+rVV10": {"on_each_member's_sign": {"agree": 2, "disagree": 0}, "on_each_pair's_order": {"agree": 1, "disagree": 0}, "mean_difference": 0.215, "mean_absolute_difference_as_percent_of_the_mean_size": 31.2, "mean_absolute_difference_in_changes_between_members_as_percent_of_their_mean_size": 5.1}, "rev-vdW-DF2 against r²SCAN+rVV10": {"on_each_member's_sign": {"agree": 1, "disagree": 0, "too_close_to_tell": 1}, "on_each_pair's_order": {"agree": 1, "disagree": 0}, "mean_difference": -0.015, "mean_absolute_difference_as_percent_of_the_mean_size": 9.4, "mean_absolute_difference_in_changes_between_members_as_percent_of_their_mean_size": 9.4}, "ωB97M-V against r²SCAN+rVV10": {"on_each_member's_sign": {"agree": 2, "disagree": 0}, "on_each_pair's_order": {"agree": 1, "disagree": 0}, "mean_difference": 0.045, "mean_absolute_difference_as_percent_of_the_mean_size": 6.5, "mean_absolute_difference_in_changes_between_members_as_percent_of_their_mean_size": 3.6}, "RPBE against r²SCAN+rVV10": {"on_each_member's_sign": {"agree": 1, "disagree": 1}, "on_each_pair's_order": {"agree": 1, "disagree": 0}, "mean_difference": -0.35, "mean_absolute_difference_as_percent_of_the_mean_size": 50.7, "mean_absolute_difference_in_changes_between_members_as_percent_of_their_mean_size": 34.8}}}]}